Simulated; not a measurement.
{"formula": "Pt5Bi2", "space_group": "C2/c", "property": "Bader charges", "method": {"name": "r²SCAN, with Bader's analysis of the density", "program": "our DFT code", "known_error": "In our tests on over 100 crystals, our DFT code's and VASP's mean charges of an element differed by 0.01 e in the median, and by about 0.3 e at most, in perchlorates, where our DFT code's match a calculation with all the electrons."}, "notes": ["Sites are numbered by element in the order of the structure's list, and are given only where an element's atoms differ by 0.05 e or more.", "A Bader charge is not an oxidation state: in a salt it's usually smaller, and in an alloy it also counts how the atoms share the space.", "Our own script averages the atoms' charges, and gives any maximum of the density on a bond between two like atoms of a non-metal or metalloid to those atoms.", "Electrons between the atoms, as in an electride, count as an atom's unless the density has a maximum there.", "The values leave out spin–orbit coupling."], "structure": {"cell": {"a": 11.814, "b": 6.51, "c": 7.351, "beta": 102.05}, "sites": [["Pt", "4e", 0, 0.1167, 0.25], ["Pt", "8f", 0.1076, 0.2002, 0.6071], ["Pt", "8f", 0.1289, 0.2021, 0.9789], ["Bi", "8f", 0.1673, 0.4291, 0.3136]], "relaxed_in": "r²SCAN", "starting_structure": "a guess, made by putting other elements into another crystal's structure, and relaxing or resizing it with learned potentials"}, "values": {"mean_charges_e": {"Pt": -0.35, "Bi": 0.86}, "charges_of_unlike_sites_e": {"Pt1": -0.25, "Pt2": -0.4, "Pt3": -0.34}, "mean_basin_volumes_Å3": {"Pt": 19.3, "Bi": 20.8}}, "ground_state": {"method": "r²SCAN", "program": "our DFT code", "energy_above_hull_meV_per_atom": 59, "magnetic_order": "none"}, "run_times": {"this_property": ["Our DFT code, r²SCAN single point with Bader charges (14 atoms, 360 k-points): 41 s on 16 vCPUs (Intel Xeon)."]}}